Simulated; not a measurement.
{"formula": "Rh8Pt3", "space_group": "C2/m", "property": "orbital make-up of the electronic states", "method": {"name": "r²SCAN, with Löwdin's projections of the states", "program": "our DFT code", "known_error": "In our tests on 61 crystals, our DFT code and VASP agreed within 0.05 eV on a centre and 1 point on a share nine times in ten, but another choice of orbitals often changes a share by 10 to 60% of itself, and typically moves a centre by 0.1 eV, or by 0.3 for an early metal's d and 0.7 for a metal's p."}, "notes": ["Our DFT code projects the states on free atoms' orbitals, made orthogonal by Löwdin's method, and our own script averages over energy, so counts and shares are approximate.", "A shell's centre is the mean energy of the middle 80% of its filled states, over all its element's atoms, and its marks are the means around their 10% and 90% points. Its count includes its share of the bonds, so a formally empty shell has one too.", "Energies are from the Fermi level, and states are counted down to −12 eV. A shell may have gaps between its marks, so its centre is a mean and needn't be a level. Weight in a distant band can pull a mark far out, and the centre too.", "Densities of states are of both spins, and are converged to about 5%, except beside narrow peaks and in dips. Those at the Fermi level are averaged over about 0.1 eV, so beside a steep edge they take in its tail.", "The rest of the states lies in shells that aren't named, such as most elements' outer s, or in no orbital, as between the atoms. Most metals' empty p shells aren't projected on, so their neighbours' counts and shares take in part of that weight.", "These states are calculated without spin–orbit coupling, which would split Pt 5d."], "values": {"filled_shells": {"Rh 4d": {"electrons_per_atom": 8.2, "centre_eV": -3.02, "lower_mark_eV": -5.8, "upper_mark_eV": -0.6}, "Pt 5d": {"electrons_per_atom": 8.8, "centre_eV": -4.01, "lower_mark_eV": -6.0, "upper_mark_eV": -1.1}}, "states_at_the_fermi_level_per_eV_per_atom": 1.37, "mean_states_per_eV_per_atom_in_ranges_from_the_fermi_level": {"−1.5 to 0 eV": 1.23, "−0.3 to 0 eV": 1.25, "0 to 0.3 eV": 1.72, "0 to 1.5 eV": 0.94}, "shares_at_the_fermi_level_percent": {"Rh 4d": 76, "Pt 5d": 20, "the rest": 4}, "states_at_the_fermi_level_per_eV_per_atom_of_its_element": {"Rh 4d": 1.44, "Pt 5d": 1.01}}, "structure": {"cell": {"a": 8.588, "b": 3.835, "c": 9.79, "beta": 105.25}, "sites": [["Rh", "4i", 0.1813, 0, 0.2724], ["Rh", "4i", 0.2721, 0, 0.9083], ["Rh", "4i", 0.3616, 0, 0.5452], ["Rh", "4i", 0.454, 0, 0.1805], ["Pt", "2a", 0, 0, 0], ["Pt", "4i", 0.0909, 0, 0.6379]], "relaxed_in": "r²SCAN", "starting_structure": "a guess, made by putting other elements into another crystal's structure, and relaxing or resizing it with learned potentials"}, "ground_state": {"method": "r²SCAN", "program": "our DFT code", "energy_above_hull_meV_per_atom": 0, "magnetic_order": "none"}, "notes_on_the_results": {"notes": ["Within 1.5 eV of the Fermi level the density of states, per eV and atom and averaged over about 0.1 eV, is highest (2.00) at +0.30 eV. Within 1.5 eV of the Fermi level it is lowest (0.22) at +1.10 eV."]}, "run_times": {"this_property": ["Our DFT code, r²SCAN single point with density of states (11 atoms, 10×10×10 k-mesh, 19×19×19 k-mesh for the density of states): 3.9 min on 16 vCPUs (Intel Xeon)."]}}